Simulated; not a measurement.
{"formula": "Fr2PbS3", "space_group": "C2/m", "property": "orbital make-up of the electronic states", "method": {"name": "r²SCAN+rVV10, with Löwdin's projections of the states", "program": "our DFT code", "known_error": "In our tests on 61 crystals, our DFT code and VASP agreed within 0.05 eV on a centre and 1 point on a share nine times in ten, but another choice of orbitals often changes a share by 10 to 60% of itself, and typically moves a centre by 0.1 eV, or by 0.3 for an early metal's d and 0.7 for a metal's p."}, "notes": ["Our DFT code projects the states on free atoms' orbitals, made orthogonal by Löwdin's method, and our own script averages over energy, so counts and shares are approximate.", "A shell's centre is the mean energy of the middle 80% of its filled states, over all its element's atoms, and its marks are the means around their 10% and 90% points. Its count includes its share of the bonds, so a formally empty shell has one too.", "Energies are from the valence-band top, and states are counted down to −17 eV. A shell may have gaps between its marks, so its centre is a mean and needn't be a level. Weight in a distant band can pull a mark far out, and the centre too.", "The shares of the highest filled and the lowest empty state are means over any states that are degenerate with them. Those within 0.3 eV can differ, since a flatter band nearby can outweigh that state.", "The rest of the states lies in shells that aren't named, such as most elements' outer s, or in no orbital, as between the atoms. Most metals' empty p shells aren't projected on, so their neighbours' counts and shares take in part of that weight.", "These states are calculated without spin–orbit coupling, which would split Pb 6p.", "The remaining notes are on the crystal's structure and ground state.", "Nearly all the compounds of Fr from which the hull is built are copies of like elements' compounds, so a missing competing phase is likelier than usual."], "caution": "The crystal's structure or ground state is in some doubt; see the notes after the results.", "structure": {"cell": {"a": 14.459, "b": 7.384, "c": 10.39, "beta": 124.64}, "sites": [["Fr", "4i", 0.081, 0, 0.3596], ["Fr", "4i", 0.3054, 0, 0.1807], ["Pb", "4i", 0.377, 0, 0.8065], ["S", "4g", 0, 0.2453, 0], ["S", "4i", 0.1954, 0, 0.7699], ["S", "4i", 0.3875, 0, 0.5812]], "relaxed_in": "r²SCAN+rVV10", "starting_structure": "a guess, made by putting other elements into another crystal's structure, with its cell estimated from like compounds, by learned potentials and a fit to DFT's volumes"}, "values": {"filled_shells": {"Pb 6s": {"electrons_per_atom": 1.4, "centre_eV": -8.34, "lower_mark_eV": -12.9, "upper_mark_eV": -6.0}, "Pb 6p": {"electrons_per_atom": 1.9, "centre_eV": null, "lower_mark_eV": null, "upper_mark_eV": -1.6}, "S 3p": {"electrons_per_atom": 4.9, "centre_eV": -1.01, "lower_mark_eV": -3.8, "upper_mark_eV": -0.2}}, "shares_within_0.3_eV_of_the_valence_band_top_percent": {"S 3p": 95, "the rest": 5}, "shares_within_0.3_eV_of_the_conduction_band_bottom_percent": {"S 3p": 61, "Pb 6s": 27, "Pb 6p": 2, "the rest": 11}, "shares_of_the_highest_filled_state_percent": {"S 3p": 96, "the rest": 4}, "shares_of_the_lowest_empty_state_percent": {"S 3p": 48, "Pb 6s": 17, "the rest": 34}}, "ground_state": {"method": "r²SCAN+rVV10", "program": "our DFT code", "energy_above_hull_meV_per_atom": 43, "magnetic_order": "none"}, "notes_on_the_results": {"notes": ["Part of Pb 6p lies far down, among the s bands, which pull its lower mark down to −11.3 eV, and can pull its centre too, which comes out at −4.65 eV, so neither is given as a value.", "The remaining notes are on the crystal's structure and ground state.", "Spin–orbit coupling narrows the gap in r²SCAN+rVV10 little, if at all. In our tests on such compounds of Pb, Bi or Po, that gap was typically 20 to 30% narrower than HSE06's, which may itself be too wide."]}, "run_times": {"this_property": ["Our DFT code, r²SCAN+rVV10 single point with density of states (12 atoms, 4×4×4 k-mesh, 9×9×9 k-mesh for the density of states): 1.9 min on 16 vCPUs (Intel Xeon)."]}}